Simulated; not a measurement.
{"material": "R-3m Ti₅Al₂C₃(0001) on Fd-3m MgRh₂O₄(111)", "family": "metals on semiconductors and insulators", "design": {"substrate": "MgRh2O4", "film": "Ti5Al2C3", "fit": 1}, "method": "One abrupt interface between two stoichiometric slabs in vacuum, at 0 K, with the film strained to the substrate. Indices are on the axes of each space group's standard setting. Each crystal was relaxed beforehand in r²SCAN+rVV10 in VASP. The learned potential PET-MAD ranked its faces and endings, and with D3 chose the arrangement, and but for magnetic metals and some other magnets set the film's thinning and inner displacements and each slab's far face, which DFT holds as they are. r²SCAN+rVV10 in our DFT code (PAW, 480 eV, dipole correction) relaxed up to 6 Å on each side of the interface, and the same atoms of each slab alone, for up to three pairs of endings. The values are those of the pair with the highest work of separation less the cost of its two cuts, which is the potential's less what the bare slabs gain in DFT. Band edges are those of the unstrained bulk crystals in HSE06, plus any spin–orbit shift from r²SCAN in VASP, lined up by the atoms' potentials in each slab's middle, and followed to the interface along any field there.", "check_against_measurements": {"summary": "The barriers were compared with published measurements on 249 pairs, whatever face was measured and with a pair's two barriers related by its measured gap, and were 0.45 eV off for electrons and 0.53 for holes (root mean square), with the largest misses on wide gaps. Their differences between two substrates under one metal beat predicting none, though for electrons only narrowly without the gaps of over 5 eV, but those between two metals on one substrate didn't: they were 0.44 eV off against 0.38, though 70% of those measured at 0.2 eV or more had the right sign. The works were compared with those of 62 pairs, mostly from liquid drops on ceramics or glass and then raised by 28% (the median by which the solid metals' calculated surface energies exceed their liquids' measured surface tensions), and were 0.76 J/m² too high on average, most of all on nitrides, SiC and diamond, and their differences were worse than predicting none (1.04 against 0.54 J/m²). The dipole is unchecked. Where two metals' barriers were calculated to differ by 0.65 eV or more, the measured difference was typically a third of that, so a ranking of metals is the calculation's, and may not hold in real contacts. The 25 electron barriers that were calculated at 0.6 eV or less, with 1.5 eV or more for holes, were 0.5 eV too low on average. About a fifth of the library was added after this comparison: most of its magnets, ordered alloys and semimetals, every crystal of over 24 atoms, and those with Pr, Nd or a noble gas. Eleven electron barriers with those metals, seven of them Cr's, were then 0.77 eV off, or 0.43 without Cr on BN, which was 2.2 eV too low. Three more were stopped unfinished.", "properties": {"electron barrier": {"bar": "missed, with an error in a change of substrate of 0.63 eV, against a bar of 0.40 and 1.31 for predicting no change", "least_change_taken_as_resolved": "0.65 eV"}, "hole barrier": {"bar": "missed, with an error in a change of substrate of 0.80 eV, against a bar of 0.40 and 1.71 for predicting no change", "least_change_taken_as_resolved": "0.8 eV"}}, "failed": {"a barrier's change between two metals on one substrate": "an error of 0.44 eV, against a bar of 0.40 and 0.38 for predicting no change", "work of separation": "an error in a change of 1.04 J/m², against a bar of 0.45 and 0.54 for predicting no change"}}, "known_limit": "Against measurements of liquid metals on crystals with a gap, this method's works of separation did worse than predicting no change. They are those of ideal, clean faces, and can be many times the measured ones, above all on diamond, SiC and nitrides. Our DFT code often warns that a k-mesh, which is shifted off Γ, lacks the crystal's symmetry. For 107 bulk crystals with that warning, the HSE06 gaps were within 0.1 eV of VASP's. Its effect on the slabs is untested.", "warnings": ["Nothing tests how far the two crystals would react in time, or whether this interface could be grown. Other faces, endings or oxygen contents can give very different values."], "caution": "Some of these results are doubtful; see the notes after them.", "substrate": {"formula": "MgRh2O4", "space_group": "Fd-3m", "lattice_lengths_A": [8.526, 8.526, 8.526], "face": "(111)", "cells_in_the_ending": 2, "outer_planes_before_relaxing": "Rh, Mg₂ at 0.6 Å, O₈ at 1.3 Å, Rh₆ at 2.5 Å", "on_the_relaxed_bare_face": "each element's outermost atom lies at a depth of 0.0 Å for Rh, 1.1 Å for Mg and 1.3 Å for O", "hse06_gap_eV": 3.12, "r2scan_rvv10_gap_without_spin_orbit_coupling_eV": 1.57, "spin_orbit_coupling_included": true, "bare_ionisation_energy_eV": 4.89, "bare_electron_affinity_eV": 1.77}, "film": {"formula": "Ti5Al2C3", "space_group": "R-3m", "lattice_lengths_A": [3.061, 3.061, 48.44], "face": "(0001)", "cells_in_the_ending": 1, "outer_planes_before_relaxing": "Ti, C at 1.1 Å, Ti at 2.4 Å", "on_the_relaxed_bare_face": "each element's outermost atom lies at a depth of 0.0 Å for Ti, 1.1 Å for C and 7.1 Å for Al", "note": "The lattice lengths are the unstrained crystal's, and the bare levels the strained film's.", "bare_work_function_eV": 4.86}, "fit": "8 cells of Ti₅Al₂C₃(0001) on 2 of MgRh₂O₄(111), with [1-210] along [1-10], in 63.0 Å² and 220 atoms; the film is strained by −1.5% and −1.5% in the plane and +0.9% along its normal", "values": {"electron_barrier_eV": 0.54, "hole_barrier_eV": 2.58, "work_of_separation_J_per_m2": 4.51, "shortest_distance_across_A": 1.94, "interface_dipole_eV": 2.54}, "standard_errors": {"electron_barrier_eV": 0.13, "hole_barrier_eV": 0.13, "interface_dipole_eV": 0.13}, "definitions": {"electron_barrier_eV": "The substrate's conduction edge less the Fermi level.", "hole_barrier_eV": "The Fermi level less the substrate's valence edge.", "work_of_separation_J_per_m2": "The energy to part the interface into two relaxed slabs, with the film still strained.", "shortest_distance_across_A": "The shortest distance between an atom of the substrate and one of the film.", "interface_dipole_eV": "How far joining raises the film's levels against the substrate's, from where a common vacuum level puts them.", "standard_errors": "Rough allowances for tied endings, a field in a slab, charge in r²SCAN's bands or a semimetal's gap on the k-mesh. They aren't statistical, and leave out the method's own error."}, "search": ["the learned potential PET-MAD, with D3's dispersion, relaxed 48 placings of 3 pairs of endings, and has a work of separation of 4.40 J/m² for this one", "MgRh₂O₄(111) is made neutral by a partly filled outer plane, and ends, before relaxing and in 2 cells of its face, in Rh, Mg₂ at 0.6 Å, O₈ at 1.3 Å, Rh₆ at 2.5 Å", "Ti₅Al₂C₃ ends, before relaxing and in one cell of its face, in Ti, C at 1.1 Å, Ti at 2.4 Å"], "other_endings": ["in the same DFT with Ti₅Al₂C₃ ending in Al, Ti at 2.3 Å, which ranks 0.89 J/m² behind: electron barrier 0.32 eV, hole barrier 2.79 eV, dipole +2.26 eV and work of separation 3.66 J/m², with a bare work function of 4.35 eV for Ti₅Al₂C₃ and Al–O nearest across (its joined cell's furthest atom, of Rh, moved 2.45 Å; less sure, for a field in a slab, states deep in a bare slab's gap, a rearranged joined cell and the start of a reaction or of mixing)", "in the same DFT with Ti₅Al₂C₃ ending in Al, Ti at 2.3 Å, which ranks 0.96 J/m² behind: electron barrier 0.31 eV, hole barrier 2.81 eV, dipole +2.15 eV and work of separation 3.56 J/m², with a bare work function of 4.23 eV for Ti₅Al₂C₃ and Al–O nearest across (its joined cell's furthest atom, of Rh, moved 1.46 Å; less sure, for a field in a slab, states deep in a bare slab's gap, a rearranged joined cell and the start of a reaction or of mixing)"], "bonding": "shortest distance across 1.94 Å (Ti–O, the film's atom first); contacts within 1.17 times their covalent radii and 0.7 Å of both atoms' shortest: Ti–O 14.3 per nm² at 1.94–2.11 Å, Ti–Rh 4.8 per nm² at 2.43–2.52 Å", "structure": {"cell_A": [[-3.015, 5.221, 0.0], [-9.044, -5.221, 0.0], [0.0, 0.0, 53.76]], "symbols": "Rh Mg Mg O O O O O O O O Rh Rh Rh Rh Rh Rh O O O O O O O O Mg Mg Rh Rh Mg Mg O O O O O O O O Rh Rh Rh Rh Rh Rh O O O O O O O O Mg Mg Rh Rh Mg Mg O O O O O O O O Rh Rh Rh Rh Rh Rh O O O O O O O O Mg Mg Rh Rh Mg Mg O O O O O O O O Rh Rh Rh Rh Rh Rh O O O O O O O O Mg Mg Rh Rh Mg Mg O O O O O O O O Rh Rh Rh Rh Rh Rh O O O O O O O O Mg Mg Rh Al Ti C Ti Al Ti C Ti C Ti Al Ti C Ti Al Ti C Ti C Ti Al Ti C Ti Al Ti C Ti C Ti Al Ti C Ti Al Ti C Ti C Ti Al Ti C Ti Al Ti C Ti C Ti Al Ti C Ti Al Ti C Ti C Ti Al Ti C Ti Al Ti C Ti C Ti Al Ti C Ti Al Ti C Ti C Ti", "substrate_atoms": 140, "positions_from_the_learned_potential_A": [[-9.07, 1.72, 7.17], [-3.06, 5.19, 8.22], [-6.01, 0.01, 8.21], [-1.6, 0.93, 8.63], [-10.42, 0.94, 8.45], [-3.01, 3.37, 8.63], [-7.68, 0.94, 8.42], [-4.45, 0.91, 8.63], [-6.04, -1.9, 8.42], [-6.03, 3.48, 8.65], [-9.05, -1.74, 8.63], [-7.54, -2.61, 9.65], [-7.54, 2.61, 9.65], [-9.05, -0.01, 9.65], [-4.51, 2.61, 9.66], [-1.52, 2.6, 9.66], [-3.01, 0.01, 9.66], [-9.05, 1.74, 10.77], [-3.01, 1.74, 10.8], [-10.41, -0.91, 10.85], [-4.63, 4.29, 10.86], [-9.01, -3.34, 10.85], [-4.43, -0.97, 10.84], [-7.66, -0.94, 10.82], [-6.07, 1.87, 10.85], [-3.02, 5.22, 11.52], [-6.02, 0.0, 11.53], [-6.03, 3.48, 12.12], [-9.04, -1.74, 12.13], [-9.04, 1.74, 12.75], [-3.01, 1.74, 12.75], [-7.65, -2.54, 13.41], [-4.41, -2.54, 13.41], [-9.04, -0.13, 13.41], [-4.64, 2.68, 13.41], [-10.44, -2.54, 13.41], [-3.01, -0.13, 13.41], [-12.06, 0.0, 13.5], [-6.03, -0.0, 13.5], [-4.52, -0.87, 14.59], [-4.52, 4.35, 14.59], [-6.03, 1.74, 14.59], [-10.55, -0.87, 14.59], [-7.54, -0.87, 14.59], [-9.04, -3.48, 14.59], [-6.03, 3.48, 15.68], [-9.04, -1.74, 15.68], [-7.42, 0.8, 15.78], [-10.67, 0.8, 15.78], [-6.03, -1.61, 15.78], [-1.39, 0.8, 15.78], [-4.64, 0.8, 15.78], [-3.01, 3.61, 15.78], [-9.04, 1.74, 16.44], [-3.01, 1.74, 16.44], [-12.06, 0.0, 17.05], [-6.03, 0.0, 17.05], [-6.03, 3.48, 17.67], [-9.04, -1.74, 17.67], [-4.64, -0.8, 18.33], [-1.39, -0.8, 18.33], [-6.03, 1.61, 18.33], [-10.67, -0.8, 18.33], [-7.42, -0.8, 18.33], [-9.04, -3.61, 18.33], [-9.04, 1.74, 18.43], [-3.01, 1.74, 18.43], [-1.51, 0.87, 19.52], [-10.55, 0.87, 19.52], [-3.01, 3.48, 19.52], [-7.54, 0.87, 19.52], [-4.52, 0.87, 19.52], [-6.03, -1.74, 19.52], [-12.06, 0.0, 20.6], [-6.03, 0.0, 20.6], [-4.41, 2.54, 20.7], [-7.65, 2.54, 20.7], [-3.01, 0.13, 20.7], [-7.42, -2.68, 20.7], [-1.62, 2.54, 20.7], [-9.04, 0.13, 20.7], [-6.03, 3.48, 21.36], [-9.04, -1.74, 21.36], [-9.04, 1.74, 21.98], [-3.01, 1.74, 21.98], [-12.06, 0.0, 22.59], [-6.03, 0.0, 22.59], [-1.62, 0.94, 23.25], [-10.44, 0.94, 23.25], [-3.01, 3.35, 23.25], [-7.65, 0.94, 23.25], [-4.41, 0.94, 23.25], [-6.03, -1.87, 23.25], [-6.03, 3.48, 23.35], [-9.04, -1.74, 23.35], [-7.54, -2.61, 24.44], [-7.54, 2.61, 24.44], [-9.04, 0.0, 24.44], [-4.52, 2.61, 24.44], [-1.51, 2.61, 24.44], [-3.01, -0.0, 24.44], [-9.04, 1.74, 25.53], [-3.01, 1.74, 25.53], [-10.44, -0.94, 25.62], [-1.62, -0.94, 25.62], [-9.04, -3.35, 25.62], [-4.41, -0.94, 25.62], [-7.65, -0.94, 25.62], [-6.03, 1.87, 25.62], [-3.01, 5.19, 26.32], [-6.03, -0.01, 26.24], [-5.98, 3.45, 26.9], [-9.1, -1.78, 26.92], [-6.05, -3.44, 27.44], [-3.0, 1.71, 27.36], [-7.78, -2.67, 28.15], [-7.32, 2.57, 28.13], [-9.15, 0.03, 28.46], [-4.57, 2.58, 28.25], [-10.47, -2.66, 28.3], [-2.91, -0.03, 28.39], [-3.03, 5.08, 28.42], [-6.01, -0.11, 28.24], [-4.49, -1.01, 29.29], [-4.49, 4.21, 29.52], [-5.99, 1.61, 29.39], [-10.6, -1.0, 29.53], [-7.55, -1.01, 29.28], [-9.07, -3.62, 29.48], [-6.05, 3.32, 30.52], [-9.02, -1.86, 30.55], [-7.35, 0.64, 30.58], [-10.8, 0.62, 30.74], [-6.03, -2.09, 29.89], [-1.4, 0.66, 30.7], [-4.56, 0.71, 30.57], [-3.02, 3.3, 30.64], [-9.08, 1.28, 30.21], [-2.94, 1.5, 29.91], [-6.0, -0.95, 31.55], [-4.54, 2.17, 46.59], [-3.03, 1.3, 44.34], [-4.53, 0.43, 43.17], [-4.53, 2.17, 42.02], [-3.02, 1.31, 39.76], [-4.53, 2.17, 37.47], [-4.51, 0.44, 36.37], [-3.02, 1.34, 35.04], [-4.54, 2.26, 33.66], [-4.47, 0.55, 32.63], [-6.05, -0.44, 46.59], [-4.53, -1.31, 44.34], [-6.04, -2.18, 43.17], [-6.04, -0.44, 42.02], [-4.53, -1.3, 39.76], [-6.04, -0.44, 37.47], [-6.03, -2.18, 36.38], [-4.49, -1.28, 35.1], [-6.01, -0.42, 33.71], [-6.04, -2.42, 33.07], [-3.03, -0.44, 46.59], [-4.53, 3.91, 44.34], [-6.04, 3.04, 43.17], [-3.02, -0.44, 42.02], [-4.53, 3.92, 39.76], [-3.02, -0.44, 37.47], [-6.02, 3.05, 36.37], [-4.54, 3.93, 35.04], [-3.02, -0.41, 33.68], [-6.13, 3.11, 32.58], [-7.55, 2.17, 46.59], [-6.04, 1.3, 44.34], [-7.55, 0.43, 43.17], [-7.55, 2.17, 42.02], [-6.04, 1.31, 39.76], [-7.54, 2.17, 37.47], [-7.53, 0.43, 36.38], [-5.98, 1.31, 35.07], [-7.42, 2.15, 33.88], [-7.57, 0.51, 32.7], [-9.06, -0.44, 46.59], [-7.55, -1.31, 44.34], [-9.05, -2.18, 43.17], [-9.05, -0.44, 42.02], [-7.55, -1.3, 39.76], [-9.05, -0.44, 37.47], [-9.06, -2.18, 36.38], [-7.57, -1.31, 35.11], [-9.04, -0.45, 33.75], [-8.97, -2.12, 32.6], [-1.52, 2.17, 46.59], [-9.05, -3.92, 44.34], [-1.52, 0.43, 43.17], [-1.52, 2.17, 42.02], [-9.05, -3.92, 39.76], [-1.52, 2.17, 37.47], [-1.54, 0.44, 36.37], [-9.11, -3.92, 35.08], [-1.51, 2.23, 33.65], [-1.5, 0.49, 32.64], [-7.55, -3.05, 46.59], [-9.05, 1.3, 44.34], [-10.56, 0.43, 43.17], [-7.55, -3.05, 42.02], [-9.05, 1.31, 39.76], [-7.54, -3.05, 37.47], [-10.58, 0.42, 36.38], [-9.06, 1.24, 35.16], [-7.68, -3.1, 33.87], [-10.56, 0.46, 32.69], [-3.03, 4.78, 46.59], [-10.56, -1.31, 44.34], [-3.02, 3.04, 43.17], [-3.02, 4.78, 42.02], [-10.56, -1.3, 39.76], [-3.02, 4.79, 37.47], [-3.03, 3.05, 36.36], [-10.57, -1.31, 35.05], [-3.04, 4.81, 33.72], [-3.02, 3.13, 32.62]], "relaxed_positions_A": [[-9.07, 1.72, 7.17], [-3.06, 5.19, 8.22], [-6.01, 0.01, 8.21], [-1.6, 0.93, 8.63], [-10.42, 0.94, 8.45], [-3.01, 3.37, 8.63], [-7.68, 0.94, 8.42], [-4.45, 0.91, 8.63], [-6.04, -1.9, 8.42], [-6.03, 3.48, 8.65], [-9.05, -1.74, 8.63], [-7.54, -2.61, 9.65], [-7.54, 2.61, 9.65], [-9.05, -0.01, 9.65], [-4.51, 2.61, 9.66], [-1.52, 2.6, 9.66], [-3.01, 0.01, 9.66], [-9.05, 1.74, 10.77], [-3.01, 1.74, 10.8], [-10.41, -0.91, 10.85], [-4.63, 4.29, 10.86], [-9.01, -3.34, 10.85], [-4.43, -0.97, 10.84], [-7.66, -0.94, 10.82], [-6.07, 1.87, 10.85], [-3.02, 5.22, 11.52], [-6.02, 0.0, 11.53], [-6.03, 3.48, 12.12], [-9.04, -1.74, 12.13], [-9.04, 1.74, 12.75], [-3.01, 1.74, 12.75], [-7.65, -2.54, 13.41], [-4.41, -2.54, 13.41], [-9.04, -0.13, 13.41], [-4.64, 2.68, 13.41], [-10.44, -2.54, 13.41], [-3.01, -0.13, 13.41], [-12.06, 0.0, 13.5], [-6.03, 0.0, 13.5], [-4.52, -0.87, 14.59], [-4.52, 4.35, 14.59], [-6.03, 1.74, 14.59], [-10.55, -0.87, 14.59], [-7.54, -0.87, 14.59], [-9.04, -3.48, 14.59], [-6.03, 3.48, 15.68], [-9.04, -1.74, 15.68], [-7.42, 0.8, 15.78], [-10.67, 0.8, 15.78], [-6.03, -1.61, 15.78], [-1.39, 0.8, 15.78], [-4.64, 0.8, 15.78], [-3.01, 3.61, 15.78], [-9.04, 1.74, 16.44], [-3.01, 1.74, 16.44], [-12.06, 0.0, 17.05], [-6.03, 0.0, 17.05], [-6.03, 3.48, 17.67], [-9.04, -1.74, 17.67], [-4.64, -0.8, 18.33], [-1.39, -0.8, 18.33], [-6.03, 1.61, 18.33], [-10.67, -0.8, 18.33], [-7.42, -0.8, 18.33], [-9.04, -3.61, 18.33], [-9.04, 1.74, 18.43], [-3.01, 1.74, 18.43], [-1.51, 0.87, 19.52], [-10.55, 0.87, 19.52], [-3.01, 3.48, 19.52], [-7.54, 0.87, 19.52], [-4.52, 0.87, 19.52], [-6.03, -1.74, 19.52], [-12.06, 0.0, 20.6], [-6.03, 0.0, 20.6], [-4.41, 2.54, 20.7], [-7.65, 2.54, 20.7], [-3.01, 0.13, 20.7], [-7.42, -2.68, 20.7], [-1.62, 2.54, 20.7], [-9.04, 0.13, 20.7], [-6.03, 3.48, 21.36], [-9.04, -1.74, 21.36], [-9.04, 1.74, 21.98], [-3.01, 1.74, 21.98], [-12.06, 0.0, 22.59], [-6.03, 0.0, 22.59], [-1.62, 0.94, 23.25], [-10.44, 0.94, 23.25], [-3.01, 3.35, 23.25], [-7.65, 0.94, 23.25], [-4.41, 0.94, 23.25], [-6.03, -1.87, 23.25], [-6.03, 3.48, 23.35], [-9.04, -1.74, 23.35], [-7.54, -2.61, 24.44], [-7.54, 2.61, 24.44], [-9.04, 0.0, 24.44], [-4.52, 2.61, 24.44], [-1.51, 2.61, 24.44], [-3.01, 0.0, 24.44], [-9.04, 1.74, 25.53], [-3.01, 1.74, 25.53], [-10.44, -0.94, 25.62], [-1.62, -0.94, 25.62], [-9.04, -3.35, 25.62], [-4.41, -0.94, 25.62], [-7.65, -0.94, 25.62], [-6.03, 1.87, 25.62], [-3.02, 5.17, 26.43], [-6.07, -0.02, 26.22], [-5.9, 3.46, 26.94], [-9.12, -1.79, 26.95], [-6.05, -3.35, 27.44], [-3.66, 1.26, 27.23], [-7.79, -2.65, 28.18], [-7.23, 2.56, 28.19], [-9.14, 0.07, 28.33], [-4.25, 2.88, 28.09], [-10.41, -2.61, 28.43], [-2.68, -0.05, 28.34], [-2.91, 5.23, 28.47], [-5.26, 0.24, 28.0], [-4.26, -0.96, 29.36], [-4.36, 4.26, 29.56], [-5.95, 1.51, 29.41], [-10.52, -0.92, 29.58], [-7.22, -0.73, 28.72], [-9.0, -3.53, 29.58], [-5.9, 3.32, 30.63], [-9.36, -1.92, 30.89], [-7.8, 1.9, 31.64], [-10.49, 0.76, 30.78], [-5.91, -1.84, 29.88], [-1.38, 0.71, 30.78], [-4.4, 0.67, 30.65], [-2.95, 3.36, 30.75], [-8.65, 1.29, 30.05], [-2.84, 1.63, 29.75], [-7.47, -1.37, 31.03], [-4.54, 2.06, 46.63], [-3.03, 1.19, 44.38], [-4.53, 0.32, 43.21], [-4.53, 2.06, 42.06], [-3.02, 1.19, 39.8], [-4.53, 2.06, 37.5], [-4.52, 0.33, 36.41], [-3.04, 1.19, 35.08], [-4.55, 2.07, 33.69], [-4.56, 0.33, 32.63], [-6.05, -0.56, 46.63], [-4.53, -1.42, 44.38], [-6.04, -2.29, 43.21], [-6.04, -0.55, 42.06], [-4.53, -1.42, 39.8], [-6.04, -0.55, 37.5], [-6.04, -2.29, 36.44], [-4.52, -1.4, 35.12], [-6.0, -0.54, 33.86], [-6.02, -2.32, 32.83], [-3.03, -0.56, 46.63], [-4.53, 3.8, 44.38], [-6.04, 2.93, 43.21], [-3.03, -0.55, 42.06], [-4.53, 3.8, 39.8], [-3.02, -0.55, 37.5], [-6.03, 2.94, 36.42], [-4.55, 3.8, 35.07], [-3.05, -0.56, 33.69], [-6.19, 2.86, 32.61], [-7.55, 2.06, 46.63], [-6.04, 1.19, 44.38], [-7.55, 0.32, 43.21], [-7.55, 2.06, 42.06], [-6.04, 1.19, 39.8], [-7.55, 2.06, 37.5], [-7.54, 0.32, 36.43], [-6.02, 1.2, 35.12], [-7.53, 2.07, 34.02], [-7.52, 0.31, 32.78], [-9.06, -0.56, 46.63], [-7.55, -1.42, 44.38], [-9.05, -2.29, 43.21], [-9.05, -0.55, 42.06], [-7.55, -1.42, 39.8], [-9.05, -0.55, 37.5], [-9.06, -2.29, 36.41], [-7.53, -1.42, 35.16], [-9.06, -0.54, 33.84], [-9.01, -2.25, 32.81], [-1.52, 2.06, 46.63], [-9.06, -4.03, 44.38], [-1.52, 0.32, 43.21], [-1.52, 2.06, 42.06], [-9.05, -4.03, 39.8], [-1.52, 2.06, 37.5], [-1.53, 0.32, 36.39], [-9.07, -4.04, 35.12], [-1.54, 2.06, 33.78], [-1.52, 0.36, 32.68], [-7.55, -3.17, 46.63], [-9.06, 1.19, 44.38], [-10.56, 0.32, 43.21], [-7.55, -3.16, 42.06], [-9.05, 1.19, 39.8], [-7.55, -3.16, 37.5], [-10.57, 0.32, 36.42], [-9.04, 1.19, 35.16], [-7.54, -3.18, 33.87], [-10.55, 0.36, 32.71], [-3.03, 4.67, 46.63], [-10.56, -1.42, 44.38], [-3.03, 2.93, 43.21], [-3.03, 4.67, 42.06], [-10.56, -1.42, 39.8], [-3.02, 4.67, 37.5], [-3.03, 2.93, 36.39], [-10.58, -1.42, 35.12], [-3.03, 4.68, 33.74], [-3.01, 2.96, 32.68]], "largest_force_eV_per_A": 0.076}, "notes_on_the_results": {"warnings": ["The slab of MgRh₂O₄ carries a field, by which its levels are put 0.86 eV lower at the interface than in its middle. The values are less sure for that.", "Alone, the slab of MgRh₂O₄ has states deep in its gap, as a face that isn't fully reconstructed does. Its bare levels, the dipole and the work may therefore be far from a real surface's, and so may the line-up where the crystals hardly bond.", "The joined cell has rearranged, moving an atom of Rh in MgRh₂O₄ by 2.1 Å, and another search could end elsewhere.", "The crystals have begun to react or mix, and the values include that. These atoms have lost at least half of their shortest bonds to their own crystal, and are bonded to the other: 1 O of MgRh₂O₄ (from Rh to Ti)."]}, "run_times": ["structure search with the learned potential PET-MAD and D3 (220 atoms): 850 s on 16 vCPUs (AMD EPYC).", "r²SCAN+rVV10 potentials and edges of a bulk crystal in our DFT code (14 atoms): 6 s on 16 vCPUs (AMD EPYC).", "HSE06 band edges of a bulk crystal in our DFT code (14 atoms): 12 s on 16 vCPUs (AMD EPYC).", "r²SCAN+rVV10 relaxation of a slab in our DFT code, 8 runs (80 to 220 atoms): 77 to 3,848 s each on 16 vCPUs (AMD EPYC, Intel Xeon).", "r²SCAN+rVV10 single point of a slab in our DFT code, 3 runs (220 atoms): 568 to 587 s each on 60 vCPUs (AMD EPYC, Intel Xeon).", "r²SCAN+rVV10 single point of a slab in our DFT code, 4 runs (80 to 140 atoms): 132 to 387 s each on 16 vCPUs (AMD EPYC, Intel Xeon)."]}